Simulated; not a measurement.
{"series": "Competing phases: perovskite SrMO₃ with 4 Ca for Sr in 8 formula units, with its cations in a quasi-random order, stress-free", "what_changes": "M", "about": "These values are gathered from the members' own records, and the series may have further members that aren't given here. A pair of members is compared in the methods that have both. The methods disagree on it if two put it in opposite orders, each by more than any stated margin, and it's otherwise too close to tell if one is within that margin. Signs are counted likewise. A percentage is null where the mean size is within the margin. Agreement between methods doesn't show that they're right.", "quantities": [{"quantity": "its energy over the compounds into which it could split, in meV per formula unit", "methods_and_checks": ["DFT in VASP at 0 K, in small ordered cells, from structures that the learned potential PET-MAD proposed. Each functional has its own relaxations, but for HSE06, which is on the r²SCAN+rVV10 structures. For such cells it has no check against measurements. A doped cell is one arrangement in one shape of cell, either of which can decide the sign of a change."], "members": [{"member": "Hf", "note": "As the cell repeats, its added Ca atoms form an endless network of sites under 4 Å apart. ", "r²SCAN+rVV10": 60.1, "PBEsol": 51.6, "LDA": 55.5, "HSE06": 55.2}, {"member": "Ti", "note": "As the cell repeats, its added Ca atoms form an endless network of sites under 4 Å apart. "}, {"member": "Zr", "note": "As the cell repeats, its added Ca atoms form an endless network of sites under 4 Å apart. ", "r²SCAN+rVV10": 55.7, "PBEsol": 48.3, "LDA": 51.9, "HSE06": 51.0}]}]}